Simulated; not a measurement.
{"formula": "K6ZnP5", "space_group": "Pmmn", "property": "Bader charges", "method": {"name": "r²SCAN+rVV10, with Bader's analysis of the density", "program": "our DFT code", "known_error": "In our tests on over 100 crystals, our DFT code's and VASP's mean charges of an element differed by 0.01 e in the median, and by about 0.3 e at most, in perchlorates, where our DFT code's match a calculation with all the electrons."}, "notes": ["Sites are numbered by element in the order of the structure's list, and are given only where an element's atoms differ by 0.05 e or more.", "A Bader charge is not an oxidation state: in a salt it's usually smaller, and in an alloy it also counts how the atoms share the space.", "Our own script averages the atoms' charges, and gives any maximum of the density on a bond between two like atoms of a non-metal or metalloid to those atoms.", "Electrons between the atoms, as in an electride, count as an atom's unless the density has a maximum there."], "structure": {"origin_choice": 2, "cell": {"a": 5.123, "b": 13.154, "c": 10.235}, "sites": [["K", "2a", 0.25, 0.25, 0.1216], ["K", "2a", 0.25, 0.25, 0.764], ["K", "4e", 0.25, 0.1045, 0.4499], ["K", "4e", 0.25, 0.5236, 0.8303], ["Zn", "2b", 0.25, 0.75, 0.4426], ["P", "2b", 0.25, 0.75, 0.6642], ["P", "4e", 0.25, 0.6086, 0.2965], ["P", "4e", 0.25, 0.6646, 0.0971]], "relaxed_in": "r²SCAN+rVV10", "starting_structure": "a guess, made by putting other elements into another crystal's structure, and relaxing or resizing it with learned potentials"}, "values": {"mean_charges_e": {"K": 0.75, "Zn": 0.31, "P": -0.96}, "charges_of_unlike_sites_e": {"P1": -1.6, "P2": -0.96, "P3": -0.65}, "mean_basin_volumes_Å3": {"K": 23.4, "Zn": 18.7, "P": 37.1}}, "ground_state": {"method": "r²SCAN+rVV10", "program": "our DFT code", "energy_above_hull_meV_per_atom": 7, "magnetic_order": "none"}, "notes_on_the_results": {"notes": ["The remaining notes are on the crystal's structure and ground state.", "The ground state's Fermi level lies about 0.6 eV below a gap of about 0.5 eV, with 2 holes between them for every 24 atoms."]}, "run_times": {"this_property": ["Our DFT code, r²SCAN+rVV10 single point with Bader charges (24 atoms, 144 k-points): 17 s on 16 vCPUs (AMD EPYC)."]}}